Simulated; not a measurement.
{"property": "segregation of a dopant, solute or vacancy to a planar fault", "host": "TiN", "host_structure": "rock-salt", "fault": "top of the slip by 1/2[1 -1 0] on (1 1 0)", "guest": "Al on a site of Ti", "series": ["Guests on sites of Ti at the top of the slip by 1/2[1 -1 0] on (1 1 0) in rock-salt TiN"], "definition": "A segregation energy is that of the cell with the guest at a site, less that with it at the reference, 11.4 Å from the fault's middle. A negative one means that the fault binds the guest. The crystal has slipped by 0.50 of the vector, where its energy is highest, so a negative one lowers the barrier to slip.", "method": "r²SCAN, with plane waves and PAW, in a fixed periodic cell of 120 sites, in which the faults lie 23 Å apart and the guest 7.3 Å from its images. The learned potential PET-MAD, which knows no charge, relaxed 15 starts, with the guest or its neighbours pushed off each site. r²SCAN relaxed every atom, from each ideal site, keeping each start's symmetry, with each atomic plane's centre held sideways. The plane waves faded out smoothly about a cutoff of 510 eV, with Gaussian smearing of 0.2 eV, and energies are taken to zero width. It was relaxed on 4×4×1 k-points, and its energy is on 10×10×2. The DFT code's search for lower electronic states ran on each final structure, on the coarser mesh, and included magnetic ones. PBEsol and RPBE repeated the main sites as single points on r²SCAN's structures, at 480 and 480 eV. The structures were scaled by 0.993 for PBEsol and 1.010 for RPBE, which brings the pure host to that functional's own volume. There is no spin–orbit coupling, and no vibration or temperature. Neighbours are listed out to 2.58 Å, or to 1.22 times the nearest one's distance if that is more.", "known_errors": "These segregation energies haven't been checked against measurements. Wider or longer cells, or denser k-meshes, moved the energies of ten substitutional solutes in nonmagnetic elemental metals by 0.005 eV (5%) on average, and at most by 0.02. Larger cells weren't tried in compounds. A search with three times the starts and no symmetry changed one of 13 cases drawn at random, none of them an interstitial, by over 0.01 eV. That was Ni in TiN, by 0.06, which can leave its site in several directions. A metal's expansion is an estimate, corrected by the finer mesh's stress and a guessed stiffness, and can differ by 0.05 Å from its relaxed structure's.", "segregation_energy_on_the_site_nearest_the_fault's_middle_eV": {"r2SCAN": -0.017, "PBEsol": 0.026, "RPBE": 0.006}, "agreement": "The methods disagree on the sign. They span 0.043, or 263% of their mean size.", "lowest_site_near_the_fault": {"height_ang": 2.41, "segregation_energy_eV": {"r2SCAN": -0.077, "PBEsol": -0.059, "RPBE": -0.061}}, "sites": [{"height_ang": 1.0, "segregation_energy_eV": {"r2SCAN": -0.017, "PBEsol": 0.026, "RPBE": 0.006}, "r2SCAN": {"without_the_guest": {"neighbours_ang": "1 N at 1.997, 2 N at 2.047, 2 N at 2.116", "bader_charge_e": 1.76}, "neighbours_ang": "1 N at 1.898, 2 N at 1.954, 2 N at 2.072", "move_off_the_site_ang": 0.0, "bader_charge_e": 2.51, "segregation_on_the_coarser_mesh_eV": -0.019}}, {"height_ang": 2.41, "segregation_energy_eV": {"r2SCAN": -0.077, "PBEsol": -0.059, "RPBE": -0.061}, "r2SCAN": {"without_the_guest": {"neighbours_ang": "2 N at 2.065, 2 N at 2.116, 2 N at 2.128", "bader_charge_e": 1.86}, "neighbours_ang": "2 N at 1.973, 2 N at 2.059, 2 N at 2.077", "move_off_the_site_ang": 0.03, "bader_charge_e": 2.54, "segregation_on_the_coarser_mesh_eV": -0.085}}, {"height_ang": 3.91, "segregation_energy_eV": {"r2SCAN": 0.174}, "r2SCAN": {"without_the_guest": {"neighbours_ang": "2 N at 2.116, 4 N at 2.124", "bader_charge_e": 1.81}, "neighbours_ang": "2 N at 2.032, 2 N at 2.040, 2 N at 2.066", "move_off_the_site_ang": 0.04, "bader_charge_e": 2.54, "segregation_on_the_coarser_mesh_eV": 0.166}}, {"height_ang": 9.9, "segregation_energy_eV": {"r2SCAN": 0.019}, "r2SCAN": {"without_the_guest": {"neighbours_ang": "6 N at 2.116", "bader_charge_e": 1.83}, "neighbours_ang": "4 N at 2.042, 2 N at 2.049", "move_off_the_site_ang": 0.01, "bader_charge_e": 2.54, "segregation_on_the_coarser_mesh_eV": 0.011}}, {"height_ang": 11.39, "role": "the reference", "stands_at_eV": 0.0, "r2SCAN": {"without_the_guest": {"neighbours_ang": "6 N at 2.116", "bader_charge_e": 1.83}, "neighbours_ang": "6 N at 2.044", "move_off_the_site_ang": 0.0, "bader_charge_e": 2.54}}], "relaxation_volume_at_the_reference_from_the_cell's_pressure_r2SCAN_ang3": -2.0, "clean_fault_r2SCAN": {"energy_mJ_per_m2": 1446, "expansion_along_the_normal_ang": 0.37, "volume_for_each_site_ang3": 9.63}, "perfect_crystal_r2SCAN": {"space_group": "Fm-3m (225)", "unstrained_cell_to_which_the_indices_refer": {"a_ang": 4.232, "b_ang": 4.232, "c_ang": 4.232, "alpha": 90.0, "beta": 90.0, "gamma": 90.0}, "bulk_modulus_at_fixed_shape_and_sites_GPa": 296}, "structures_r2SCAN": {"about": "The atoms are those nearest the guest, in Å from it, with z along the fault's normal.", "cell_ang": [[5.985, -4.232, 0.0], [5.985, 4.232, 0.0], [0.0, -2.116, 22.804]], "at_a_height_of_1.0_ang": ["Al 0.000 0.000 0.000", "N 0.000 0.000 -1.898", "N -1.456 0.001 1.303", "N 1.456 0.001 1.303", "N 0.000 -2.072 -0.001", "N 0.000 2.073 -0.002", "Ti 0.000 0.001 2.920", "Ti 0.000 -2.135 -1.999", "Ti 0.000 2.136 -1.998", "Ti -1.497 2.146 1.404", "Ti 1.497 2.146 1.404", "Ti -1.498 -2.145 1.403", "Ti 1.498 -2.145 1.403", "Ti 3.010 0.000 0.003", "Ti -3.010 0.000 0.003", "N 2.981 0.000 -1.982", "N -2.981 0.000 -1.982", "N 0.000 2.116 2.916", "N 0.000 -2.115 2.916", "N 2.993 2.117 -0.018", "N -2.993 2.117 -0.018", "Ti -1.491 0.001 -3.402", "Ti 1.491 0.001 -3.402"], "at_the_reference": ["Al 0.000 0.000 0.000", "N 0.000 -2.043 0.000", "N 0.000 2.043 0.000", "N 1.447 0.000 -1.446", "N -1.447 0.000 1.446", "N 1.447 0.000 1.446", "N -1.447 0.000 -1.446", "Ti 3.000 0.000 0.000", "Ti -3.000 0.000 0.000", "Ti 1.503 -2.133 1.494", "Ti 1.503 -2.132 -1.495", "Ti -1.503 2.132 1.495", "Ti -1.503 2.133 -1.494", "Ti 1.503 2.132 1.495", "Ti 1.503 2.133 -1.494", "Ti -1.503 -2.133 1.494", "Ti -1.503 -2.132 -1.495", "Ti 0.000 0.000 -3.010", "Ti 0.000 0.000 3.010", "N 0.000 -2.118 2.988", "N 0.000 -2.118 -2.988", "N 0.000 2.118 2.988", "N 0.000 2.118 -2.988", "N -2.993 2.116 0.000", "N 2.993 2.116 0.000"]}, "run_times": ["r²SCAN relaxation of the perfect crystal, in the DFT code (2 atoms): 21 s on 8 vCPUs (AMD EPYC).", "r²SCAN single points of the perfect crystal, in the DFT code (30 atoms): 442 s on 8 vCPUs (AMD EPYC).", "r²SCAN relaxations and single points along a slip, in the DFT code, 6 runs (30 atoms): 153 to 212 s each on 16 vCPUs (AMD EPYC).", "a search of a guest's sites and forms on the learned potential PET-MAD (120 atoms): 46 s on 16 vCPUs (AMD EPYC).", "r²SCAN runs of the wide cell without a guest, in the DFT code, 2 runs (120 atoms): 152 to 891 s each on 16 vCPUs (AMD EPYC, Intel Xeon).", "r²SCAN relaxation and single point of a guest at one site, in the DFT code, 5 runs (120 atoms): 546 to 2,593 s each on 16 vCPUs (AMD EPYC, Intel Xeon).", "PBEsol search for the perfect crystal's volume, in the DFT code (2 atoms): 8 s on 8 vCPUs (AMD EPYC).", "PBEsol single points on r²SCAN's structures, in the DFT code, 3 runs (120 atoms): 545 to 921 s each on 16 vCPUs (Intel Xeon, Intel Xeon Platinum 8375C).", "RPBE search for the perfect crystal's volume, in the DFT code (2 atoms): 6 s on 8 vCPUs (AMD EPYC).", "RPBE single points on r²SCAN's structures, in the DFT code, 3 runs (120 atoms): 590 to 673 s each on 16 vCPUs (AMD EPYC 9755, Intel Xeon)."]}